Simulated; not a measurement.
{"series": "Thermal ALD from Ru(PhEt)(chd) and N2H4", "what_changes": "the film or its face", "about": "These values are gathered from the members' own records, and the series may have further members that aren't given here. A pair of members is compared in the methods that have both. The methods disagree on it if two put it in opposite orders, each by more than any stated margin, and it's otherwise too close to tell if one is within that margin. Signs are counted likewise. A percentage is null where the mean size is within the margin. Agreement between methods doesn't show that they're right.", "quantities": [{"quantity": "the lowest temperature at which the film grows, limited or not, in K", "methods_and_checks": ["Our own mean-field simulations of thermal ALD on one face of the film, every 25 °C from 50 to 650 °C, with rate constants from plane-wave DFT: rev-vdW-DF2's structures and vibrations, and each functional's single points. Doses are 10 Pa of the precursor for 2 s and 100 Pa of each co-reactant for 10 s. optB88-vdW is close kin to rev-vdW-DF2, and RPBE has no dispersion, which can give a molecule a false barrier to landing. The model has only the film's own surface and buries free carbon only where a quantity says so, so it can miss the decomposition that ends a real window. It assumes that by-products never return, so that an uphill cycle can run, that a dose of Si or B limits itself, and that just one layer of a compound film can react in a cycle, and mixes freely. It also assumes that H and a co-reactant's own species don't crowd the precursor's, though in DFT's layers they do. Many windows rest on that, so a note gives rev-vdW-DF2's value with shared crowding where it differs. Each cycle has its own list of steps, whose choice can change a carbon-bearing precursor's growth hundreds of times, and decide whether there is any. A full layer can jam, since a step's products need their whole size in it, which can give a false lack of growth. Growth can be very sensitive to those sizes: making one residue 7% smaller cut one cycle's a hundredfold, and giving fragments that differ only in H their own sizes, in place of one, moved some onsets by over 200 K, in several functionals alike. Growth counts as the film's where it's near its composition, the precursor doesn't go on depositing with its residues, and no one foreign solid stays favoured, with over one atom a nm² of its foreign elements on the face, through all the doses (in unlimited growth, the precursor's) of the last cycle, or of most of the last ones where they swing. One usually is after some dose, so a real film may be impure. Growth doesn't count as self-limited where a longer dose of the precursor, or of a co-reactant with Al or Zn, was found to raise the deposit steeply, to several layers. All four functionals put every checked deposition from a halide, a carbonyl or RuO4 too far uphill, by about half of its enthalpy's mean size, so a lack of growth, or etching, may be false even where they agree. This model missed our pass mark against published processes (70% of each outcome right, and temperatures within 50 K, better than guessing their median and 75% in order). So did an earlier version, whose cases guided its changes. It ran at its own doses, on flat faces, and is fitted to no case, but wasn't built blind to any. Growth counted, self-limited or not, at any temperature that the paper tried, unless one foreign solid stayed favoured. The figures are rev-vdW-DF2's. Its new cases are too few for a pass. Of 6 processes that grew the metal, it grew it in 3, but all of those are just old cases with one more dose. In 6 that grew an oxide or a nitride, it grew no metal, but nothing else either. For 7 precursors, its temperatures of decomposition were a mean 219 K from the published ones (42% of the absolute temperature; +162 K with its sign), or 120 K (23%; +40 K) if their carbon can become graphite, against 85 K for guessing their median. Many of the published ones are only upper bounds, and one is disputed. On the old cases, which are no test of the changes, it grew the metal in 19 of the 24 that did (RPBE in 4, and rev-vdW-DF2 in 2 if every adsorbate crowds every other), and wrongly in 3 of the 11 that didn't. It was off by 78 K (16%; +58 K) in 18 lowest reported temperatures of growth, against 47 K for guessing, and by 267 K (50%; +255 K) in 8 of decomposition, or 126 K (24%; +37 K) with graphite, against 86 K. Temperatures outside 50 to 650 °C count as those ends, and without graphite 9 of the 15 precursors didn't decompose below 650 °C. Most of the processes that grew the metal burn the ligands of Ru, Rh or Ir, and none confirms the model's growth from a chloride, or of a silicide or an aluminide. The model also missed our pass mark on published processes for Co, Cu, Ni, Pt, W and four nitrides, with no silicide or aluminide among them. They were listed beforehand, but the model was then changed after runs on closely related cycles, and a few weren't calculated. In rev-vdW-DF2 it grew the metal in 13 of 15 that did (7 if every adsorbate crowds every other, and 4 in RPBE), though two of those were only a Cu precursor's own decomposition. The count stayed at 13 until more of nitrogen's steps were added, which made it 14, but that came after these results had been seen, so the gain is no test. It grew the metal in just 2 of 12 more that had been set aside as poorer tests. It grew a conducting nitride in 2 of 10 that did, and only from 450 °C. Of 28 that gave an oxide, another nitride or nothing, it wrongly grew the conductor in 11 (4 with that crowding), and nothing in 14. With O₂ or O₃ as the only co-reactant, all 12 processes of Co, Cu, Ni and W really gave oxides, but it gave the metal in 7. It was off by a mean 122 K (23% of the absolute temperature; +89 K with its sign) in 11 lowest reported temperatures of growth, most of all on the nitrides, against 79 K for guessing their median. In 11 temperatures of decomposition, many only bounds and none on Cu or Ni, it was off by 264 K (51%; +264 K), or 135 K (26%; +84 K) with graphite, against 66 K. Those figures count as 650 °C the 2 that didn't grow below that, and the 7 that didn't decompose (1 with graphite)."], "members": [{"member": "Ru(0001)", "note": "None up to 923 K in RPBE. With shared crowding, 823 K. The cycles already deposit from 648 K in rev-vdW-DF2 (solid C) and 723 K in r²SCAN+rVV10 (solid C), and only the favouring of that solid keeps this from counting. How much of it would form wasn't calculated. At 400 °C rev-vdW-DF2 favours solid C after Ru(PhEt)(chd), by 0.76 eV an atom. The model keeps such atoms on top, for another dose to remove, so a real film may be less pure, or that solid. The precursor's carbon has no sink in the model's main runs, so any that stays shuts the face, and limits the growth by assumption. A lack of deposition by the precursor alone, or a window's upper end, is therefore no sign that it's stable. In the other limit, if its carbon can also become graphite with no barrier, which may be too easy, the precursor alone first goes on depositing at 225 °C in rev-vdW-DF2. Only bare C atoms and chains become graphite, so any other fragments can jam the face, and delay that by over 100 K. At 375 °C in rev-vdW-DF2; 350 °C in optB88-vdW the cycles don't settle, but swing, and their mean is given. Such swings need the model's uniform layer, and may not be real.", "r²SCAN+rVV10": 748.0, "optB88-vdW": 648.0}, {"member": "Ru(10-11)", "note": "None up to 923 K in RPBE. With shared crowding, 748 K. How much of it would form wasn't calculated. At 400 °C rev-vdW-DF2 favours solid C after Ru(PhEt)(chd), by 0.68 eV an atom. The model keeps such atoms on top, for another dose to remove, so a real film may be less pure, or that solid. The precursor's carbon has no sink in the model's main runs, so any that stays shuts the face, and limits the growth by assumption. A lack of deposition by the precursor alone, or a window's upper end, is therefore no sign that it's stable. In the other limit, if its carbon can also become graphite with no barrier, which may be too easy, the precursor alone first goes on depositing at 350 °C in rev-vdW-DF2. Only bare C atoms and chains become graphite, so any other fragments can jam the face, and delay that by over 100 K."}, {"member": "Ru(10-15)", "note": "None up to 923 K in optB88-vdW. Perhaps lower in rev-vdW-DF2. With shared crowding, none. How much of it would form wasn't calculated. At 50 °C rev-vdW-DF2 favours solid C after Ru(PhEt)(chd), by 0.27 eV an atom. The model keeps such atoms on top, for another dose to remove, so a real film may be less pure, or that solid. In the model all sites are alike, and each fragment and top has the best place that was found, so on this face every site can act as the step's edge, and the terraces have no paths of their own. As the precursor lands, a ligand already lets go of much of its hold on the metal, so its binding includes that, and its first barriers aren't those of the whole molecule. Whether a search finds such a form is partly chance, and can make similar precursors' binding differ by over 2 eV. The precursor's carbon has no sink in the model's main runs, so any that stays shuts the face, and limits the growth by assumption. A lack of deposition by the precursor alone, or a window's upper end, is therefore no sign that it's stable. In the other limit, if its carbon can also become graphite with no barrier, which may be too easy, the precursor alone first goes on depositing at 275 °C in rev-vdW-DF2. Only bare C atoms and chains become graphite, so any other fragments can jam the face, and delay that by over 100 K. Growth counts as self-limited at 150 to 650 °C in rev-vdW-DF2; 175 to 425 and 500 to 650 °C in r²SCAN+rVV10, though it's unlimited at a lower temperature. Only thresholds tell the two apart, so it may still rise in step with the dose.", "rev-vdW-DF2": 323.0}]}, {"quantity": "the lowest temperature at which the precursor by itself goes on depositing its metal, or a carbide, nitride, oxide or phosphide of it, in K", "methods_and_checks": ["Our own mean-field simulations of thermal ALD on one face of the film, every 25 °C from 50 to 650 °C, with rate constants from plane-wave DFT: rev-vdW-DF2's structures and vibrations, and each functional's single points. Doses are 10 Pa of the precursor for 2 s and 100 Pa of each co-reactant for 10 s. optB88-vdW is close kin to rev-vdW-DF2, and RPBE has no dispersion, which can give a molecule a false barrier to landing. The model has only the film's own surface and buries free carbon only where a quantity says so, so it can miss the decomposition that ends a real window. It assumes that by-products never return, so that an uphill cycle can run, that a dose of Si or B limits itself, and that just one layer of a compound film can react in a cycle, and mixes freely. It also assumes that H and a co-reactant's own species don't crowd the precursor's, though in DFT's layers they do. Many windows rest on that, so a note gives rev-vdW-DF2's value with shared crowding where it differs. Each cycle has its own list of steps, whose choice can change a carbon-bearing precursor's growth hundreds of times, and decide whether there is any. A full layer can jam, since a step's products need their whole size in it, which can give a false lack of growth. Growth can be very sensitive to those sizes: making one residue 7% smaller cut one cycle's a hundredfold, and giving fragments that differ only in H their own sizes, in place of one, moved some onsets by over 200 K, in several functionals alike. Growth counts as the film's where it's near its composition, the precursor doesn't go on depositing with its residues, and no one foreign solid stays favoured, with over one atom a nm² of its foreign elements on the face, through all the doses (in unlimited growth, the precursor's) of the last cycle, or of most of the last ones where they swing. One usually is after some dose, so a real film may be impure. Growth doesn't count as self-limited where a longer dose of the precursor, or of a co-reactant with Al or Zn, was found to raise the deposit steeply, to several layers. All four functionals put every checked deposition from a halide, a carbonyl or RuO4 too far uphill, by about half of its enthalpy's mean size, so a lack of growth, or etching, may be false even where they agree. This model missed our pass mark against published processes (70% of each outcome right, and temperatures within 50 K, better than guessing their median and 75% in order). So did an earlier version, whose cases guided its changes. It ran at its own doses, on flat faces, and is fitted to no case, but wasn't built blind to any. Growth counted, self-limited or not, at any temperature that the paper tried, unless one foreign solid stayed favoured. The figures are rev-vdW-DF2's. Its new cases are too few for a pass. Of 6 processes that grew the metal, it grew it in 3, but all of those are just old cases with one more dose. In 6 that grew an oxide or a nitride, it grew no metal, but nothing else either. For 7 precursors, its temperatures of decomposition were a mean 219 K from the published ones (42% of the absolute temperature; +162 K with its sign), or 120 K (23%; +40 K) if their carbon can become graphite, against 85 K for guessing their median. Many of the published ones are only upper bounds, and one is disputed. On the old cases, which are no test of the changes, it grew the metal in 19 of the 24 that did (RPBE in 4, and rev-vdW-DF2 in 2 if every adsorbate crowds every other), and wrongly in 3 of the 11 that didn't. It was off by 78 K (16%; +58 K) in 18 lowest reported temperatures of growth, against 47 K for guessing, and by 267 K (50%; +255 K) in 8 of decomposition, or 126 K (24%; +37 K) with graphite, against 86 K. Temperatures outside 50 to 650 °C count as those ends, and without graphite 9 of the 15 precursors didn't decompose below 650 °C. Most of the processes that grew the metal burn the ligands of Ru, Rh or Ir, and none confirms the model's growth from a chloride, or of a silicide or an aluminide. The model also missed our pass mark on published processes for Co, Cu, Ni, Pt, W and four nitrides, with no silicide or aluminide among them. They were listed beforehand, but the model was then changed after runs on closely related cycles, and a few weren't calculated. In rev-vdW-DF2 it grew the metal in 13 of 15 that did (7 if every adsorbate crowds every other, and 4 in RPBE), though two of those were only a Cu precursor's own decomposition. The count stayed at 13 until more of nitrogen's steps were added, which made it 14, but that came after these results had been seen, so the gain is no test. It grew the metal in just 2 of 12 more that had been set aside as poorer tests. It grew a conducting nitride in 2 of 10 that did, and only from 450 °C. Of 28 that gave an oxide, another nitride or nothing, it wrongly grew the conductor in 11 (4 with that crowding), and nothing in 14. With O₂ or O₃ as the only co-reactant, all 12 processes of Co, Cu, Ni and W really gave oxides, but it gave the metal in 7. It was off by a mean 122 K (23% of the absolute temperature; +89 K with its sign) in 11 lowest reported temperatures of growth, most of all on the nitrides, against 79 K for guessing their median. In 11 temperatures of decomposition, many only bounds and none on Cu or Ni, it was off by 264 K (51%; +264 K), or 135 K (26%; +84 K) with graphite, against 66 K. Those figures count as 650 °C the 2 that didn't grow below that, and the 7 that didn't decompose (1 with graphite)."], "members": [{"member": "Ru(0001)", "note": "No temperature can be given in rev-vdW-DF2, r²SCAN+rVV10 and RPBE. The precursor's carbon has no sink in the model's main runs, so any that stays shuts the face, and limits the growth by assumption. A lack of deposition by the precursor alone, or a window's upper end, is therefore no sign that it's stable. In the other limit, if its carbon can also become graphite with no barrier, which may be too easy, the precursor alone first goes on depositing at 225 °C in rev-vdW-DF2. Only bare C atoms and chains become graphite, so any other fragments can jam the face, and delay that by over 100 K."}, {"member": "Ru(10-11)", "note": "No temperature can be given in rev-vdW-DF2, r²SCAN+rVV10, optB88-vdW and RPBE. The precursor's carbon has no sink in the model's main runs, so any that stays shuts the face, and limits the growth by assumption. A lack of deposition by the precursor alone, or a window's upper end, is therefore no sign that it's stable. In the other limit, if its carbon can also become graphite with no barrier, which may be too easy, the precursor alone first goes on depositing at 350 °C in rev-vdW-DF2. Only bare C atoms and chains become graphite, so any other fragments can jam the face, and delay that by over 100 K."}, {"member": "Ru(10-15)", "note": "No temperature can be given in rev-vdW-DF2. In the model all sites are alike, and each fragment and top has the best place that was found, so on this face every site can act as the step's edge, and the terraces have no paths of their own. As the precursor lands, a ligand already lets go of much of its hold on the metal, so its binding includes that, and its first barriers aren't those of the whole molecule. Whether a search finds such a form is partly chance, and can make similar precursors' binding differ by over 2 eV. The precursor's carbon has no sink in the model's main runs, so any that stays shuts the face, and limits the growth by assumption. A lack of deposition by the precursor alone, or a window's upper end, is therefore no sign that it's stable. In the other limit, if its carbon can also become graphite with no barrier, which may be too easy, the precursor alone first goes on depositing at 275 °C in rev-vdW-DF2. Only bare C atoms and chains become graphite, so any other fragments can jam the face, and delay that by over 100 K.", "optB88-vdW": 423.0, "RPBE": 473.0}]}, {"quantity": "the lowest temperature at which one dose of the precursor by itself leaves a C atom a nm² in broken ligands, in K", "methods_and_checks": ["Our own mean-field simulations of thermal ALD on one face of the film, every 25 °C from 50 to 650 °C, with rate constants from plane-wave DFT: rev-vdW-DF2's structures and vibrations, and each functional's single points. Doses are 10 Pa of the precursor for 2 s and 100 Pa of each co-reactant for 10 s. optB88-vdW is close kin to rev-vdW-DF2, and RPBE has no dispersion, which can give a molecule a false barrier to landing. The model has only the film's own surface and buries free carbon only where a quantity says so, so it can miss the decomposition that ends a real window. It assumes that by-products never return, so that an uphill cycle can run, that a dose of Si or B limits itself, and that just one layer of a compound film can react in a cycle, and mixes freely. It also assumes that H and a co-reactant's own species don't crowd the precursor's, though in DFT's layers they do. Many windows rest on that, so a note gives rev-vdW-DF2's value with shared crowding where it differs. Each cycle has its own list of steps, whose choice can change a carbon-bearing precursor's growth hundreds of times, and decide whether there is any. A full layer can jam, since a step's products need their whole size in it, which can give a false lack of growth. Growth can be very sensitive to those sizes: making one residue 7% smaller cut one cycle's a hundredfold, and giving fragments that differ only in H their own sizes, in place of one, moved some onsets by over 200 K, in several functionals alike. Growth counts as the film's where it's near its composition, the precursor doesn't go on depositing with its residues, and no one foreign solid stays favoured, with over one atom a nm² of its foreign elements on the face, through all the doses (in unlimited growth, the precursor's) of the last cycle, or of most of the last ones where they swing. One usually is after some dose, so a real film may be impure. Growth doesn't count as self-limited where a longer dose of the precursor, or of a co-reactant with Al or Zn, was found to raise the deposit steeply, to several layers. All four functionals put every checked deposition from a halide, a carbonyl or RuO4 too far uphill, by about half of its enthalpy's mean size, so a lack of growth, or etching, may be false even where they agree. This model missed our pass mark against published processes (70% of each outcome right, and temperatures within 50 K, better than guessing their median and 75% in order). So did an earlier version, whose cases guided its changes. It ran at its own doses, on flat faces, and is fitted to no case, but wasn't built blind to any. Growth counted, self-limited or not, at any temperature that the paper tried, unless one foreign solid stayed favoured. The figures are rev-vdW-DF2's. Its new cases are too few for a pass. Of 6 processes that grew the metal, it grew it in 3, but all of those are just old cases with one more dose. In 6 that grew an oxide or a nitride, it grew no metal, but nothing else either. For 7 precursors, its temperatures of decomposition were a mean 219 K from the published ones (42% of the absolute temperature; +162 K with its sign), or 120 K (23%; +40 K) if their carbon can become graphite, against 85 K for guessing their median. Many of the published ones are only upper bounds, and one is disputed. On the old cases, which are no test of the changes, it grew the metal in 19 of the 24 that did (RPBE in 4, and rev-vdW-DF2 in 2 if every adsorbate crowds every other), and wrongly in 3 of the 11 that didn't. It was off by 78 K (16%; +58 K) in 18 lowest reported temperatures of growth, against 47 K for guessing, and by 267 K (50%; +255 K) in 8 of decomposition, or 126 K (24%; +37 K) with graphite, against 86 K. Temperatures outside 50 to 650 °C count as those ends, and without graphite 9 of the 15 precursors didn't decompose below 650 °C. Most of the processes that grew the metal burn the ligands of Ru, Rh or Ir, and none confirms the model's growth from a chloride, or of a silicide or an aluminide. The model also missed our pass mark on published processes for Co, Cu, Ni, Pt, W and four nitrides, with no silicide or aluminide among them. They were listed beforehand, but the model was then changed after runs on closely related cycles, and a few weren't calculated. In rev-vdW-DF2 it grew the metal in 13 of 15 that did (7 if every adsorbate crowds every other, and 4 in RPBE), though two of those were only a Cu precursor's own decomposition. The count stayed at 13 until more of nitrogen's steps were added, which made it 14, but that came after these results had been seen, so the gain is no test. It grew the metal in just 2 of 12 more that had been set aside as poorer tests. It grew a conducting nitride in 2 of 10 that did, and only from 450 °C. Of 28 that gave an oxide, another nitride or nothing, it wrongly grew the conductor in 11 (4 with that crowding), and nothing in 14. With O₂ or O₃ as the only co-reactant, all 12 processes of Co, Cu, Ni and W really gave oxides, but it gave the metal in 7. It was off by a mean 122 K (23% of the absolute temperature; +89 K with its sign) in 11 lowest reported temperatures of growth, most of all on the nitrides, against 79 K for guessing their median. In 11 temperatures of decomposition, many only bounds and none on Cu or Ni, it was off by 264 K (51%; +264 K), or 135 K (26%; +84 K) with graphite, against 66 K. Those figures count as 650 °C the 2 that didn't grow below that, and the 7 that didn't decompose (1 with graphite)."], "members": [{"member": "Ru(0001)", "note": "None up to 923 K in RPBE. Perhaps lower in rev-vdW-DF2, r²SCAN+rVV10 and optB88-vdW. The precursor's carbon has no sink in the model's main runs, so any that stays shuts the face, and limits the growth by assumption. A lack of deposition by the precursor alone, or a window's upper end, is therefore no sign that it's stable. In the other limit, if its carbon can also become graphite with no barrier, which may be too easy, the precursor alone first goes on depositing at 225 °C in rev-vdW-DF2. Only bare C atoms and chains become graphite, so any other fragments can jam the face, and delay that by over 100 K.", "rev-vdW-DF2": 323.0, "r²SCAN+rVV10": 323.0, "optB88-vdW": 323.0}, {"member": "Ru(10-11)", "note": "None up to 923 K in RPBE. Perhaps lower in rev-vdW-DF2, r²SCAN+rVV10 and optB88-vdW. The precursor's carbon has no sink in the model's main runs, so any that stays shuts the face, and limits the growth by assumption. A lack of deposition by the precursor alone, or a window's upper end, is therefore no sign that it's stable. In the other limit, if its carbon can also become graphite with no barrier, which may be too easy, the precursor alone first goes on depositing at 350 °C in rev-vdW-DF2. Only bare C atoms and chains become graphite, so any other fragments can jam the face, and delay that by over 100 K.", "rev-vdW-DF2": 323.0, "r²SCAN+rVV10": 323.0, "optB88-vdW": 323.0}, {"member": "Ru(10-15)", "note": "Perhaps lower in rev-vdW-DF2, r²SCAN+rVV10, optB88-vdW and RPBE. In the model all sites are alike, and each fragment and top has the best place that was found, so on this face every site can act as the step's edge, and the terraces have no paths of their own. As the precursor lands, a ligand already lets go of much of its hold on the metal, so its binding includes that, and its first barriers aren't those of the whole molecule. Whether a search finds such a form is partly chance, and can make similar precursors' binding differ by over 2 eV. The precursor's carbon has no sink in the model's main runs, so any that stays shuts the face, and limits the growth by assumption. A lack of deposition by the precursor alone, or a window's upper end, is therefore no sign that it's stable. In the other limit, if its carbon can also become graphite with no barrier, which may be too easy, the precursor alone first goes on depositing at 275 °C in rev-vdW-DF2. Only bare C atoms and chains become graphite, so any other fragments can jam the face, and delay that by over 100 K.", "rev-vdW-DF2": 323.0, "r²SCAN+rVV10": 323.0, "optB88-vdW": 323.0, "RPBE": 323.0}], "agreement": {"all methods but RPBE": {"on_each_member's_sign": {"agree": 3, "disagree": 0}, "on_each_pair's_order": {"agree": 0, "disagree": 0, "too_close_to_tell": 3}}, "all methods": {"on_each_member's_sign": {"agree": 3, "disagree": 0}, "on_each_pair's_order": {"agree": 0, "disagree": 0, "too_close_to_tell": 3}}, "r²SCAN+rVV10 against rev-vdW-DF2": {"on_each_member's_sign": {"agree": 3, "disagree": 0}, "on_each_pair's_order": {"agree": 0, "disagree": 0, "too_close_to_tell": 3}, "mean_difference": 0.0, "mean_absolute_difference_as_percent_of_the_mean_size": 0.0, "mean_absolute_difference_in_changes_between_members_as_percent_of_their_mean_size": null}, "optB88-vdW against rev-vdW-DF2": {"on_each_member's_sign": {"agree": 3, "disagree": 0}, "on_each_pair's_order": {"agree": 0, "disagree": 0, "too_close_to_tell": 3}, "mean_difference": 0.0, "mean_absolute_difference_as_percent_of_the_mean_size": 0.0, "mean_absolute_difference_in_changes_between_members_as_percent_of_their_mean_size": null}}}, {"quantity": "the lowest temperature at which the precursor by itself goes on depositing if its carbon can also become graphite with no barrier, in K", "methods_and_checks": ["Our own mean-field simulations of thermal ALD on one face of the film, every 25 °C from 50 to 650 °C, with rate constants from plane-wave DFT: rev-vdW-DF2's structures and vibrations, and each functional's single points. Doses are 10 Pa of the precursor for 2 s and 100 Pa of each co-reactant for 10 s. optB88-vdW is close kin to rev-vdW-DF2, and RPBE has no dispersion, which can give a molecule a false barrier to landing. The model has only the film's own surface and buries free carbon only where a quantity says so, so it can miss the decomposition that ends a real window. It assumes that by-products never return, so that an uphill cycle can run, that a dose of Si or B limits itself, and that just one layer of a compound film can react in a cycle, and mixes freely. It also assumes that H and a co-reactant's own species don't crowd the precursor's, though in DFT's layers they do. Many windows rest on that, so a note gives rev-vdW-DF2's value with shared crowding where it differs. Each cycle has its own list of steps, whose choice can change a carbon-bearing precursor's growth hundreds of times, and decide whether there is any. A full layer can jam, since a step's products need their whole size in it, which can give a false lack of growth. Growth can be very sensitive to those sizes: making one residue 7% smaller cut one cycle's a hundredfold, and giving fragments that differ only in H their own sizes, in place of one, moved some onsets by over 200 K, in several functionals alike. Growth counts as the film's where it's near its composition, the precursor doesn't go on depositing with its residues, and no one foreign solid stays favoured, with over one atom a nm² of its foreign elements on the face, through all the doses (in unlimited growth, the precursor's) of the last cycle, or of most of the last ones where they swing. One usually is after some dose, so a real film may be impure. Growth doesn't count as self-limited where a longer dose of the precursor, or of a co-reactant with Al or Zn, was found to raise the deposit steeply, to several layers. All four functionals put every checked deposition from a halide, a carbonyl or RuO4 too far uphill, by about half of its enthalpy's mean size, so a lack of growth, or etching, may be false even where they agree. This model missed our pass mark against published processes (70% of each outcome right, and temperatures within 50 K, better than guessing their median and 75% in order). So did an earlier version, whose cases guided its changes. It ran at its own doses, on flat faces, and is fitted to no case, but wasn't built blind to any. Growth counted, self-limited or not, at any temperature that the paper tried, unless one foreign solid stayed favoured. The figures are rev-vdW-DF2's. Its new cases are too few for a pass. Of 6 processes that grew the metal, it grew it in 3, but all of those are just old cases with one more dose. In 6 that grew an oxide or a nitride, it grew no metal, but nothing else either. For 7 precursors, its temperatures of decomposition were a mean 219 K from the published ones (42% of the absolute temperature; +162 K with its sign), or 120 K (23%; +40 K) if their carbon can become graphite, against 85 K for guessing their median. Many of the published ones are only upper bounds, and one is disputed. On the old cases, which are no test of the changes, it grew the metal in 19 of the 24 that did (RPBE in 4, and rev-vdW-DF2 in 2 if every adsorbate crowds every other), and wrongly in 3 of the 11 that didn't. It was off by 78 K (16%; +58 K) in 18 lowest reported temperatures of growth, against 47 K for guessing, and by 267 K (50%; +255 K) in 8 of decomposition, or 126 K (24%; +37 K) with graphite, against 86 K. Temperatures outside 50 to 650 °C count as those ends, and without graphite 9 of the 15 precursors didn't decompose below 650 °C. Most of the processes that grew the metal burn the ligands of Ru, Rh or Ir, and none confirms the model's growth from a chloride, or of a silicide or an aluminide. The model also missed our pass mark on published processes for Co, Cu, Ni, Pt, W and four nitrides, with no silicide or aluminide among them. They were listed beforehand, but the model was then changed after runs on closely related cycles, and a few weren't calculated. In rev-vdW-DF2 it grew the metal in 13 of 15 that did (7 if every adsorbate crowds every other, and 4 in RPBE), though two of those were only a Cu precursor's own decomposition. The count stayed at 13 until more of nitrogen's steps were added, which made it 14, but that came after these results had been seen, so the gain is no test. It grew the metal in just 2 of 12 more that had been set aside as poorer tests. It grew a conducting nitride in 2 of 10 that did, and only from 450 °C. Of 28 that gave an oxide, another nitride or nothing, it wrongly grew the conductor in 11 (4 with that crowding), and nothing in 14. With O₂ or O₃ as the only co-reactant, all 12 processes of Co, Cu, Ni and W really gave oxides, but it gave the metal in 7. It was off by a mean 122 K (23% of the absolute temperature; +89 K with its sign) in 11 lowest reported temperatures of growth, most of all on the nitrides, against 79 K for guessing their median. In 11 temperatures of decomposition, many only bounds and none on Cu or Ni, it was off by 264 K (51%; +264 K), or 135 K (26%; +84 K) with graphite, against 66 K. Those figures count as 650 °C the 2 that didn't grow below that, and the 7 that didn't decompose (1 with graphite)."], "members": [{"member": "Ru(0001)", "note": "No temperature can be given in RPBE. With shared crowding, 523 K. The precursor's carbon has no sink in the model's main runs, so any that stays shuts the face, and limits the growth by assumption. A lack of deposition by the precursor alone, or a window's upper end, is therefore no sign that it's stable. In the other limit, if its carbon can also become graphite with no barrier, which may be too easy, the precursor alone first goes on depositing at 225 °C in rev-vdW-DF2. Only bare C atoms and chains become graphite, so any other fragments can jam the face, and delay that by over 100 K.", "rev-vdW-DF2": 498.0, "r²SCAN+rVV10": 548.0, "optB88-vdW": 498.0}, {"member": "Ru(10-11)", "note": "No temperature can be given in RPBE. The precursor's carbon has no sink in the model's main runs, so any that stays shuts the face, and limits the growth by assumption. A lack of deposition by the precursor alone, or a window's upper end, is therefore no sign that it's stable. In the other limit, if its carbon can also become graphite with no barrier, which may be too easy, the precursor alone first goes on depositing at 350 °C in rev-vdW-DF2. Only bare C atoms and chains become graphite, so any other fragments can jam the face, and delay that by over 100 K.", "rev-vdW-DF2": 623.0}, {"member": "Ru(10-15)", "note": "In the model all sites are alike, and each fragment and top has the best place that was found, so on this face every site can act as the step's edge, and the terraces have no paths of their own. As the precursor lands, a ligand already lets go of much of its hold on the metal, so its binding includes that, and its first barriers aren't those of the whole molecule. Whether a search finds such a form is partly chance, and can make similar precursors' binding differ by over 2 eV. The precursor's carbon has no sink in the model's main runs, so any that stays shuts the face, and limits the growth by assumption. A lack of deposition by the precursor alone, or a window's upper end, is therefore no sign that it's stable. In the other limit, if its carbon can also become graphite with no barrier, which may be too easy, the precursor alone first goes on depositing at 275 °C in rev-vdW-DF2. Only bare C atoms and chains become graphite, so any other fragments can jam the face, and delay that by over 100 K.", "rev-vdW-DF2": 548.0, "optB88-vdW": 423.0, "RPBE": 473.0}]}, {"quantity": "the width of the film's window of self-limited growth up to 400 °C, in K (25 for each temperature in it)", "methods_and_checks": ["Our own mean-field simulations of thermal ALD on one face of the film, every 25 °C from 50 to 650 °C, with rate constants from plane-wave DFT: rev-vdW-DF2's structures and vibrations, and each functional's single points. Doses are 10 Pa of the precursor for 2 s and 100 Pa of each co-reactant for 10 s. optB88-vdW is close kin to rev-vdW-DF2, and RPBE has no dispersion, which can give a molecule a false barrier to landing. The model has only the film's own surface and buries free carbon only where a quantity says so, so it can miss the decomposition that ends a real window. It assumes that by-products never return, so that an uphill cycle can run, that a dose of Si or B limits itself, and that just one layer of a compound film can react in a cycle, and mixes freely. It also assumes that H and a co-reactant's own species don't crowd the precursor's, though in DFT's layers they do. Many windows rest on that, so a note gives rev-vdW-DF2's value with shared crowding where it differs. Each cycle has its own list of steps, whose choice can change a carbon-bearing precursor's growth hundreds of times, and decide whether there is any. A full layer can jam, since a step's products need their whole size in it, which can give a false lack of growth. Growth can be very sensitive to those sizes: making one residue 7% smaller cut one cycle's a hundredfold, and giving fragments that differ only in H their own sizes, in place of one, moved some onsets by over 200 K, in several functionals alike. Growth counts as the film's where it's near its composition, the precursor doesn't go on depositing with its residues, and no one foreign solid stays favoured, with over one atom a nm² of its foreign elements on the face, through all the doses (in unlimited growth, the precursor's) of the last cycle, or of most of the last ones where they swing. One usually is after some dose, so a real film may be impure. Growth doesn't count as self-limited where a longer dose of the precursor, or of a co-reactant with Al or Zn, was found to raise the deposit steeply, to several layers. All four functionals put every checked deposition from a halide, a carbonyl or RuO4 too far uphill, by about half of its enthalpy's mean size, so a lack of growth, or etching, may be false even where they agree. This model missed our pass mark against published processes (70% of each outcome right, and temperatures within 50 K, better than guessing their median and 75% in order). So did an earlier version, whose cases guided its changes. It ran at its own doses, on flat faces, and is fitted to no case, but wasn't built blind to any. Growth counted, self-limited or not, at any temperature that the paper tried, unless one foreign solid stayed favoured. The figures are rev-vdW-DF2's. Its new cases are too few for a pass. Of 6 processes that grew the metal, it grew it in 3, but all of those are just old cases with one more dose. In 6 that grew an oxide or a nitride, it grew no metal, but nothing else either. For 7 precursors, its temperatures of decomposition were a mean 219 K from the published ones (42% of the absolute temperature; +162 K with its sign), or 120 K (23%; +40 K) if their carbon can become graphite, against 85 K for guessing their median. Many of the published ones are only upper bounds, and one is disputed. On the old cases, which are no test of the changes, it grew the metal in 19 of the 24 that did (RPBE in 4, and rev-vdW-DF2 in 2 if every adsorbate crowds every other), and wrongly in 3 of the 11 that didn't. It was off by 78 K (16%; +58 K) in 18 lowest reported temperatures of growth, against 47 K for guessing, and by 267 K (50%; +255 K) in 8 of decomposition, or 126 K (24%; +37 K) with graphite, against 86 K. Temperatures outside 50 to 650 °C count as those ends, and without graphite 9 of the 15 precursors didn't decompose below 650 °C. Most of the processes that grew the metal burn the ligands of Ru, Rh or Ir, and none confirms the model's growth from a chloride, or of a silicide or an aluminide. The model also missed our pass mark on published processes for Co, Cu, Ni, Pt, W and four nitrides, with no silicide or aluminide among them. They were listed beforehand, but the model was then changed after runs on closely related cycles, and a few weren't calculated. In rev-vdW-DF2 it grew the metal in 13 of 15 that did (7 if every adsorbate crowds every other, and 4 in RPBE), though two of those were only a Cu precursor's own decomposition. The count stayed at 13 until more of nitrogen's steps were added, which made it 14, but that came after these results had been seen, so the gain is no test. It grew the metal in just 2 of 12 more that had been set aside as poorer tests. It grew a conducting nitride in 2 of 10 that did, and only from 450 °C. Of 28 that gave an oxide, another nitride or nothing, it wrongly grew the conductor in 11 (4 with that crowding), and nothing in 14. With O₂ or O₃ as the only co-reactant, all 12 processes of Co, Cu, Ni and W really gave oxides, but it gave the metal in 7. It was off by a mean 122 K (23% of the absolute temperature; +89 K with its sign) in 11 lowest reported temperatures of growth, most of all on the nitrides, against 79 K for guessing their median. In 11 temperatures of decomposition, many only bounds and none on Cu or Ni, it was off by 264 K (51%; +264 K), or 135 K (26%; +84 K) with graphite, against 66 K. Those figures count as 650 °C the 2 that didn't grow below that, and the 7 that didn't decompose (1 with graphite)."], "members": [{"member": "Ru(0001)", "note": "With shared crowding, 0 K. The precursor's own deposition leaves 0 K of rev-vdW-DF2's window if its carbon can also become graphite with no barrier. At 400 °C rev-vdW-DF2 favours solid C after Ru(PhEt)(chd), by 0.76 eV an atom. The model keeps such atoms on top, for another dose to remove, so a real film may be less pure, or that solid. The precursor's carbon has no sink in the model's main runs, so any that stays shuts the face, and limits the growth by assumption. A lack of deposition by the precursor alone, or a window's upper end, is therefore no sign that it's stable. In the other limit, if its carbon can also become graphite with no barrier, which may be too easy, the precursor alone first goes on depositing at 225 °C in rev-vdW-DF2. Only bare C atoms and chains become graphite, so any other fragments can jam the face, and delay that by over 100 K. At 375 °C in rev-vdW-DF2; 350 °C in optB88-vdW the cycles don't settle, but swing, and their mean is given. Such swings need the model's uniform layer, and may not be real.", "RPBE": 0.0}, {"member": "Ru(10-11)", "note": "With shared crowding, 0 K. The precursor's own deposition leaves 0 K of rev-vdW-DF2's window if its carbon can also become graphite with no barrier. At 400 °C rev-vdW-DF2 favours solid C after Ru(PhEt)(chd), by 0.68 eV an atom. The model keeps such atoms on top, for another dose to remove, so a real film may be less pure, or that solid. The precursor's carbon has no sink in the model's main runs, so any that stays shuts the face, and limits the growth by assumption. A lack of deposition by the precursor alone, or a window's upper end, is therefore no sign that it's stable. In the other limit, if its carbon can also become graphite with no barrier, which may be too easy, the precursor alone first goes on depositing at 350 °C in rev-vdW-DF2. Only bare C atoms and chains become graphite, so any other fragments can jam the face, and delay that by over 100 K.", "RPBE": 0.0}, {"member": "Ru(10-15)", "note": "With shared crowding, 0 K. At 50 °C rev-vdW-DF2 favours solid C after Ru(PhEt)(chd), by 0.27 eV an atom. The model keeps such atoms on top, for another dose to remove, so a real film may be less pure, or that solid. In the model all sites are alike, and each fragment and top has the best place that was found, so on this face every site can act as the step's edge, and the terraces have no paths of their own. As the precursor lands, a ligand already lets go of much of its hold on the metal, so its binding includes that, and its first barriers aren't those of the whole molecule. Whether a search finds such a form is partly chance, and can make similar precursors' binding differ by over 2 eV. The precursor's carbon has no sink in the model's main runs, so any that stays shuts the face, and limits the growth by assumption. A lack of deposition by the precursor alone, or a window's upper end, is therefore no sign that it's stable. In the other limit, if its carbon can also become graphite with no barrier, which may be too easy, the precursor alone first goes on depositing at 275 °C in rev-vdW-DF2. Only bare C atoms and chains become graphite, so any other fragments can jam the face, and delay that by over 100 K. Growth counts as self-limited at 150 to 650 °C in rev-vdW-DF2; 175 to 425 and 500 to 650 °C in r²SCAN+rVV10, though it's unlimited at a lower temperature. Only thresholds tell the two apart, so it may still rise in step with the dose."}]}]}